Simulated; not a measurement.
{"formula": "Na9GdSi4S12", "space_group": "C2", "property": "effective masses", "method": {"name": "r²SCAN without spin–orbit coupling or phonons, as the bare bands' conductivity masses, averaged over each edge's carriers at 300 K", "program": "The DFT code and BoltzTraP2 26.3.1"}, "notes": ["A carrier's mass is the harmonic mean over directions.", "The distance to the next band is the least at one k-point, among the states within 0.1 eV of the edge.", "A density-of-states mass is that of one band with both spins which would hold as many carriers.", "Spin–orbit coupling on its heavy atoms can change the masses markedly.", "The moments are held in their order, which a real crystal may have lost at 300 K. Another order, even of nearly the same energy, can halve or double a heavy mass.", "Values are capped at 50 mₑ. A heavier mass is only rough, and the interpolation's noise can make it far too light.", "The calculated cell is nearly 2 copies of a smaller one. That folds the bands, so the next band can be the same one, brought from another wavevector.", "The remaining notes are on the crystal's structure and ground state.", "The gap in r²SCAN is typically 20 to 30% too narrow, by our tests.", "r²SCAN can choose the wrong magnetic order, or give one to a crystal that really has none."], "caution": "Some of these results are doubtful; see the notes after them.", "values": {"electron_mass_mₑ": "over 50", "electron_masses_by_direction_mₑ": {"along c": "over 50", "along b": "over 50", "normal to the bc plane": "over 50"}, "electron_density_of_states_mass_mₑ": 25, "effective_density_of_conduction_states_at_300_K_per_cm3": 3.1e+21, "distance_to_the_next_conduction_band_of_its_spin_eV": 0.01, "distance_to_the_conduction_bottom_of_the_other_spin_eV": 0.47, "hole_mass_mₑ": 4.2, "hole_masses_by_direction_mₑ": {"at 15° from [101]": 2.3, "along b": 6.1, "at 26° from [10−1]": 8.7}, "hole_density_of_states_mass_mₑ": 5.2, "effective_density_of_valence_states_at_300_K_per_cm3": 3e+20, "distance_to_the_next_valence_band_of_its_spin_eV": 0.16, "distance_to_the_valence_top_of_the_other_spin_eV": 0.01}, "structure": {"cell": {"a": 14.687, "b": 11.531, "c": 6.682, "beta": 98.63}, "sites": [["Na", "2a", 0, 0, 0], ["Na", "2a", 0, 0.3177, 0], ["Na", "2b", 0, 0.8426, 0.5], ["Na", "4c", 0.2453, 0.1676, 0.2391], ["Na", "4c", 0.2473, 0.9856, 0.7535], ["Na", "4c", 0.2484, 0.8415, 0.2533], ["Gd", "2b", 0, 0.4977, 0.5], ["Si", "4c", 0.0788, 0.6662, 0.0233], ["Si", "4c", 0.0796, 0.1615, 0.533], ["S", "4c", 0.1176, 0.3236, 0.3952], ["S", "4c", 0.1176, 0.5113, 0.8742], ["S", "4c", 0.1194, 0.6545, 0.3465], ["S", "4c", 0.1262, 0.817, 0.8945], ["S", "4c", 0.1267, 0.0149, 0.3864], ["S", "4c", 0.1268, 0.1644, 0.8472]], "relaxed_in": "r²SCAN", "starting_structure": "a guess, made by putting other elements into another crystal's structure, and relaxing or resizing it with learned potentials"}, "ground_state": {"method": "r²SCAN", "program": "dft", "energy_above_hull_meV_per_atom": 0, "magnetic_order": "ferromagnetic", "kind_of_order_is_decided_in_this_method": false}, "notes_on_the_results": {"notes": ["Electrons: 200 mₑ along c, 3900 along b and 7400 normal to the bc plane, with a harmonic mean of 550. Their density-of-states mass, that of one band with both spins which would hold as many carriers as all their valleys do, is 24.8 mₑ. At the edge's own wavevector, the next band of its spin lies 0.04 eV higher. Among the states within 0.1 eV of the edge, that vertical distance falls to about 0.01 eV. The other spin's edge lies about 0.47 eV higher.", "The conduction bottom is probably gadolinium's empty 4f level, as it chiefly was in 161 of the 162 similar crystals with such heavy electrons whose edges we analysed. The electrons' masses then depend strongly on where that level falls, and in one repeat a second code's was nearly three times as heavy.", "The remaining notes are on the crystal's structure and ground state.", "The magnetic order is undecided, since the lowest states are too close to rank with confidence."], "on_the_method": {"known_error": "We have no test on magnets or on bands as narrow as its electrons' and holes', whose masses depend strongly on the functional, and whose real carriers often hop as small polarons."}}, "run_times": {"this_property": ["r²SCAN single point with band energies, 5 runs (26 atoms, 80 k-points, spin-polarised): from 32 s (bands at 33 k-points) to 6.4 min (bands at 320 k-points) on 16 vCPUs, summing to 14 min.", "BoltzTraP2, band interpolation and Boltzmann transport (26 atoms, 16 bands, 356 irreducible k-points): 7 s on 4 vCPUs (AMD EPYC).", "Together these used 3.9 vCPU-hours."]}}